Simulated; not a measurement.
{"material": "Pbcn BiVO₄(010) on R-3m CaCN₂(01-12)", "family": "junctions of semiconductors and insulators", "design": {"substrate": "CaCN2", "film": "BiVO4 Pbcn", "fit": 1}, "method": "One abrupt interface between two stoichiometric slabs in vacuum, at 0 K, with the film strained to the substrate. Indices are on the axes of each space group's standard setting. Each crystal was relaxed beforehand in r²SCAN+rVV10 in VASP. The learned potential PET-MAD ranked its faces and endings, and with D3 chose the arrangement, and but for magnetic metals and some other magnets set the film's thinning and inner displacements and each slab's far face, which DFT holds as they are. r²SCAN+rVV10 in our DFT code (PAW, 480 eV, dipole correction) relaxed up to 6 Å on each side of the interface, and the same atoms of each slab alone, for up to three pairs of endings. The values are those of the pair with the highest work of separation less the cost of its two cuts, which is the potential's less what the bare slabs gain in DFT. Band edges are those of the unstrained bulk crystals in HSE06, plus any spin–orbit shift from r²SCAN in VASP, lined up by the atoms' potentials in each slab's middle, and followed to the interface along any field there.", "check_against_measurements": {"summary": "The valence offsets were compared with published measurements on 103 pairs, whatever face was measured, and the conduction offsets on 40, many of them derived from measured gaps. They were 0.91 and 0.93 eV off (root mean square). Half of the valence offsets were within 0.38 eV, but 19 missed by over 1 eV, and the worst by 3.9 eV. Sorted afterwards, those with a face that is said to be made neutral by a partly filled plane, or with a warning of a field, did no better than predicting no change, and those with a gap of over 6 eV were about 1.2 eV off. The work and the dipole are unchecked. About a fifth of the library was added after this comparison: most of its magnets, ordered alloys and semimetals, every crystal of over 24 atoms, and those with Pr, Nd or a noble gas.", "properties": {"valence offset": {"bar": "missed, with a mean error in a change of 0.92 eV, against a bar of 0.35 and 1.76 for predicting no change", "least_change_taken_as_resolved": "0.95 eV"}, "conduction offset": {"bar": "missed, with a mean error in a change of 0.70 eV, against a bar of 0.35 and 1.42 for predicting no change", "least_change_taken_as_resolved": "0.95 eV"}}}, "warnings": ["Nothing tests how far the two crystals would react in time, or whether this interface could be grown. Other faces, endings or oxygen contents can give very different values."], "caution": "Some of these results are doubtful; see the notes after them.", "substrate": {"formula": "CaCN2", "space_group": "R-3m", "lattice_lengths_A": [3.667, 3.667, 14.834], "face": "(01-12)", "cells_in_the_ending": 1, "outer_planes_before_relaxing": "N, CaC at 0.5 Å, N at 1.0 Å, N at 2.9 Å", "on_the_relaxed_bare_face": "each element's outermost atom lies at a depth of 0.0 Å for N, 0.4 Å for C and 0.4 Å for Ca", "hse06_gap_eV": 4.85, "r2scan_rvv10_gap_without_spin_orbit_coupling_eV": 3.92, "spin_orbit_coupling_included": false, "bare_ionisation_energy_eV": 5.4, "bare_electron_affinity_eV": 0.55}, "film": {"formula": "BiVO4", "space_group": "Pbcn", "lattice_lengths_A": [5.014, 11.925, 5.257], "face": "(010)", "cells_in_the_ending": 1, "outer_planes_before_relaxing": "O₂, BiV at 1.0 Å, O₂ at 1.9 Å, O₂ at 2.7 Å", "on_the_relaxed_bare_face": "each element's outermost atom lies at a depth of 0.0 Å for O, 1.0 Å for V and 1.0 Å for Bi", "note": "The lattice lengths are the unstrained crystal's, and the bare levels the strained film's.", "hse06_gap_eV": 3.55, "r2scan_rvv10_gap_without_spin_orbit_coupling_eV": 2.7, "spin_orbit_coupling_included": true, "bare_ionisation_energy_eV": 8.08, "bare_electron_affinity_eV": 4.53}, "fit": "3 cells of BiVO₄(010) on 4 of CaCN₂(01-12), with [10-1] along [2-1-10], in 78.9 Å² and 256 atoms; the film is strained by +2.5% and −2.7% in the plane and +0.0% along its normal", "values": {"valence_offset_eV": -1.9, "conduction_offset_eV": -3.21, "work_of_separation_J_per_m2": 0.76, "shortest_distance_across_A": 2.34, "interface_dipole_eV": 0.78, "alignment": "staggered (type II), with the lower conduction edge in BiVO₄ and the higher valence edge in CaCN₂"}, "standard_errors": {}, "definitions": {"valence_offset_eV": "The film's valence edge less the substrate's.", "conduction_offset_eV": "The film's conduction edge less the substrate's.", "work_of_separation_J_per_m2": "The energy to part the interface into two relaxed slabs, with the film still strained.", "shortest_distance_across_A": "The shortest distance between an atom of the substrate and one of the film.", "interface_dipole_eV": "How far joining raises the film's levels against the substrate's, from where a common vacuum level puts them."}, "search": ["the learned potential PET-MAD, with D3's dispersion, relaxed 32 placings, and has a work of separation of 0.79 J/m² for this one", "CaCN₂ ends, before relaxing and in one cell of its face, in N, CaC at 0.5 Å, N at 1.0 Å, N at 2.9 Å", "BiVO₄ ends, before relaxing and in one cell of its face, in O₂, BiV at 1.0 Å, O₂ at 1.9 Å, O₂ at 2.7 Å"], "other_endings": [], "bonding": "shortest distance across 2.34 Å (O–Ca, the film's atom first); contacts within 1.17 times their covalent radii and 0.7 Å of both atoms' shortest: O–Ca 6.3 per nm² at 2.34–2.77 Å, Bi–N 1.3 per nm² at 2.49 Å", "structure": {"cell_A": [[-7.334, 0.0, 0.0], [-3.667, -10.758, 0.0], [0.0, 0.0, 56.0]], "symbols": "N Ca C N N Ca C N N Ca C N N Ca C N N Ca C N N Ca C N N Ca C N N Ca C N N Ca C N N Ca C N N Ca C N N Ca C N N Ca C N N Ca C N N Ca C N N Ca C N N Ca C N N Ca C N N Ca C N N Ca C N N Ca C N N Ca C N N Ca C N N Ca C N N Ca C N N Ca C N N Ca C N N Ca C N O O Bi V O O O O V Bi O O O O Bi V O O O O V Bi O O O O Bi V O O O O V Bi O O O O Bi V O O O O V Bi O O O O Bi V O O O O V Bi O O O O Bi V O O O O V Bi O O O O Bi V O O O O V Bi O O O O Bi V O O O O V Bi O O O O Bi V O O O O V Bi O O O O Bi V O O O O V Bi O O O O Bi V O O O O V Bi O O O O Bi V O O O O V Bi O O", "substrate_atoms": 112, "positions_from_the_learned_potential_A": [[-5.5, -3.7, 6.72], [-7.33, -2.23, 7.16], [-5.5, -4.86, 7.09], [-5.5, -0.65, 7.48], [-7.33, -2.41, 9.56], [-5.5, -0.86, 9.98], [-7.33, -3.55, 10.02], [-3.67, -4.68, 10.49], [-5.5, -1.18, 12.44], [-7.33, -5.0, 12.93], [-5.5, -2.31, 12.93], [-5.5, -3.44, 13.41], [-7.33, -5.31, 15.36], [-5.5, -3.75, 15.85], [-7.33, -1.06, 15.85], [-3.67, -2.19, 16.33], [-5.5, -4.06, 18.28], [-7.33, -2.5, 18.77], [-5.5, -5.19, 18.77], [-5.5, -0.94, 19.25], [-7.36, -2.83, 21.2], [-5.49, -1.28, 21.71], [-7.36, -3.95, 21.69], [-3.64, -5.07, 22.16], [-5.46, -1.52, 24.11], [-7.37, -5.32, 24.6], [-5.51, -2.67, 24.55], [-5.55, -3.81, 24.98], [-1.83, -3.7, 6.72], [-3.66, -2.23, 7.16], [-1.83, -4.86, 7.09], [-1.83, -0.65, 7.48], [-3.67, -2.41, 9.56], [-1.83, -0.86, 9.98], [-3.67, -3.55, 10.02], [-7.33, -4.68, 10.49], [-1.83, -1.18, 12.44], [-3.67, -5.0, 12.93], [-1.83, -2.31, 12.93], [-1.83, -3.44, 13.41], [-3.67, -5.31, 15.36], [-1.83, -3.75, 15.85], [-3.67, -1.06, 15.85], [-7.33, -2.19, 16.33], [-1.83, -4.06, 18.28], [-3.67, -2.5, 18.77], [-1.83, -5.19, 18.77], [-1.83, -0.94, 19.25], [-3.64, -2.82, 21.18], [-1.83, -1.22, 21.72], [-3.64, -3.94, 21.67], [-7.37, -5.08, 22.17], [-1.85, -1.5, 24.18], [-3.64, -5.22, 24.59], [-1.81, -2.62, 24.68], [-1.77, -3.7, 25.24], [-5.5, -9.08, 6.72], [-7.33, -7.61, 7.16], [-5.5, -10.24, 7.09], [-5.5, -6.03, 7.48], [-7.33, -7.79, 9.56], [-5.5, -6.23, 9.98], [-7.33, -8.93, 10.02], [-3.67, -10.06, 10.49], [-5.5, -6.56, 12.44], [-7.33, -10.38, 12.93], [-5.5, -7.69, 12.93], [-5.5, -8.82, 13.41], [-7.33, -10.69, 15.36], [-5.5, -9.13, 15.85], [-7.33, -6.44, 15.85], [-3.67, -7.57, 16.33], [-5.5, -9.44, 18.28], [-7.33, -7.88, 18.77], [-5.5, -10.57, 18.77], [-5.5, -6.32, 19.25], [-7.32, -8.19, 21.21], [-5.5, -6.64, 21.75], [-7.35, -9.33, 21.68], [-3.61, -10.47, 22.14], [-5.47, -6.75, 24.29], [-7.32, -10.67, 24.64], [-5.47, -7.99, 24.33], [-5.47, -9.2, 24.32], [-9.17, -9.08, 6.72], [-3.66, -7.61, 7.16], [-9.16, -10.24, 7.09], [-9.16, -6.03, 7.48], [-3.67, -7.79, 9.56], [-9.17, -6.23, 9.98], [-3.67, -8.93, 10.02], [-7.33, -10.06, 10.49], [-9.17, -6.56, 12.44], [-3.67, -10.38, 12.93], [-9.17, -7.69, 12.93], [-9.17, -8.82, 13.41], [-3.67, -10.69, 15.36], [-9.17, -9.13, 15.85], [-3.67, -6.44, 15.85], [-7.33, -7.57, 16.33], [-9.17, -9.44, 18.28], [-3.67, -7.88, 18.77], [-9.17, -10.57, 18.77], [-9.17, -6.32, 19.25], [-3.68, -8.21, 21.21], [-9.17, -6.66, 21.69], [-3.65, -9.34, 21.68], [-7.38, -10.46, 22.15], [-9.21, -6.95, 24.13], [-3.67, -10.74, 24.67], [-9.22, -8.04, 24.67], [-9.22, -9.15, 25.2], [-5.26, -0.05, 49.28], [-9.38, -8.16, 49.28], [-9.15, -5.9, 48.32], [-9.15, -9.48, 48.31], [-3.38, -9.75, 47.42], [-7.59, -9.21, 47.42], [-9.42, -7.35, 46.56], [-5.21, -8.03, 46.56], [-3.65, -7.7, 45.77], [-7.32, -7.7, 45.6], [-3.94, -6.43, 44.71], [-3.36, -8.96, 44.71], [-8.59, -7.4, 43.37], [-6.04, -0.82, 43.37], [-3.65, -7.69, 42.48], [-7.32, -7.7, 42.31], [-7.62, -9.21, 41.44], [-3.34, -9.76, 41.44], [-5.18, -7.97, 40.67], [-9.46, -7.42, 40.66], [-9.15, -5.9, 39.8], [-9.15, -9.48, 39.63], [-4.21, -9.78, 38.74], [-3.09, -5.6, 38.74], [-5.21, -0.02, 37.4], [-9.43, -8.2, 37.4], [-9.15, -5.9, 36.52], [-9.15, -9.49, 36.34], [-3.35, -9.79, 35.5], [-7.62, -9.18, 35.5], [-9.46, -7.39, 34.68], [-5.18, -8.0, 34.68], [-3.65, -7.7, 33.84], [-7.32, -7.7, 33.66], [-3.93, -6.41, 32.78], [-3.37, -8.98, 32.78], [-8.58, -7.42, 31.4], [-6.04, -0.8, 31.48], [-3.71, -7.74, 30.59], [-7.29, -7.7, 30.37], [-7.64, -9.22, 29.56], [-3.35, -9.75, 29.62], [-5.24, -8.02, 28.69], [-9.45, -7.42, 28.68], [-9.19, -5.93, 27.78], [-9.2, -9.49, 27.76], [-4.24, -9.86, 26.89], [-3.24, -5.74, 26.85], [-1.59, -3.63, 49.28], [-2.05, -0.99, 49.28], [-5.49, -9.49, 48.32], [-1.82, -2.31, 48.31], [-3.38, -2.58, 47.42], [-7.59, -2.04, 47.42], [-2.09, -0.18, 46.56], [-5.21, -0.86, 46.56], [-3.65, -0.53, 45.77], [-7.32, -0.52, 45.6], [-7.61, -10.01, 44.71], [-3.36, -1.79, 44.71], [-1.25, -0.23, 43.37], [-2.38, -4.4, 43.37], [-3.65, -0.52, 42.48], [-7.32, -0.52, 42.31], [-7.62, -2.04, 41.44], [-3.34, -2.59, 41.44], [-5.18, -0.8, 40.67], [-2.13, -0.25, 40.66], [-5.49, -9.49, 39.8], [-1.82, -2.31, 39.63], [-4.21, -2.61, 38.74], [-6.75, -9.19, 38.74], [-1.54, -3.6, 37.4], [-2.09, -1.03, 37.4], [-5.49, -9.49, 36.52], [-1.82, -2.32, 36.34], [-3.35, -2.62, 35.5], [-7.62, -2.01, 35.5], [-2.12, -0.22, 34.68], [-5.18, -0.83, 34.68], [-3.65, -0.53, 33.84], [-7.32, -0.53, 33.66], [-7.59, -10.0, 32.78], [-3.37, -1.81, 32.78], [-1.27, -0.27, 31.47], [-2.34, -4.4, 31.39], [-3.67, -0.54, 30.57], [-7.32, -0.55, 30.43], [-7.69, -2.09, 29.62], [-3.29, -2.62, 29.5], [-5.24, -0.82, 28.89], [-2.11, -0.29, 28.81], [-5.56, -9.57, 27.86], [-1.83, -2.37, 27.75], [-3.97, -2.07, 26.85], [-6.93, -9.52, 26.87], [-5.26, -7.22, 49.28], [-5.72, -4.58, 49.28], [-5.49, -2.31, 48.32], [-5.49, -5.9, 48.31], [-7.04, -6.17, 47.42], [-3.93, -5.63, 47.42], [-5.76, -3.77, 46.56], [-1.55, -4.45, 46.56], [-7.32, -4.11, 45.77], [-3.65, -4.11, 45.6], [-7.61, -2.84, 44.71], [-7.02, -5.38, 44.71], [-4.92, -3.81, 43.37], [-6.04, -7.99, 43.37], [-7.32, -4.11, 42.48], [-3.65, -4.11, 42.31], [-3.96, -5.62, 41.44], [-7.01, -6.18, 41.44], [-1.51, -4.39, 40.67], [-5.79, -3.83, 40.66], [-5.49, -2.32, 39.8], [-5.49, -5.9, 39.63], [-7.88, -6.2, 38.74], [-6.75, -2.02, 38.74], [-5.21, -7.19, 37.4], [-5.76, -4.62, 37.4], [-5.49, -2.32, 36.52], [-5.48, -5.9, 36.34], [-7.01, -6.2, 35.5], [-3.95, -5.6, 35.5], [-5.79, -3.8, 34.68], [-1.51, -4.41, 34.68], [-7.32, -4.11, 33.84], [-3.65, -4.11, 33.66], [-7.59, -2.82, 32.78], [-7.04, -5.4, 32.78], [-4.94, -3.8, 31.36], [-5.99, -7.96, 31.41], [-7.35, -4.09, 30.6], [-3.64, -4.12, 30.35], [-4.06, -5.63, 29.53], [-6.97, -6.16, 29.53], [-1.58, -4.45, 28.7], [-5.8, -3.74, 28.47], [-5.42, -2.16, 27.74], [-5.51, -5.88, 27.81], [-7.85, -6.15, 26.8], [-6.7, -1.62, 26.81]], "relaxed_positions_A": [[-5.5, -3.7, 6.72], [-7.33, -2.23, 7.16], [-5.5, -4.86, 7.09], [-5.5, -0.65, 7.48], [-7.33, -2.41, 9.56], [-5.5, -0.86, 9.98], [-7.33, -3.55, 10.02], [-3.67, -4.68, 10.49], [-5.5, -1.18, 12.44], [-7.33, -5.0, 12.93], [-5.5, -2.31, 12.93], [-5.5, -3.44, 13.41], [-7.33, -5.31, 15.36], [-5.5, -3.75, 15.85], [-7.33, -1.06, 15.85], [-3.67, -2.19, 16.33], [-5.5, -4.06, 18.28], [-7.33, -2.5, 18.77], [-5.5, -5.19, 18.77], [-5.5, -0.94, 19.25], [-7.36, -2.8, 21.21], [-5.5, -1.27, 21.68], [-7.36, -3.94, 21.67], [-3.65, -5.06, 22.11], [-5.47, -1.5, 24.08], [-7.36, -5.28, 24.54], [-5.51, -2.65, 24.52], [-5.55, -3.79, 24.97], [-1.83, -3.7, 6.72], [-3.66, -2.23, 7.16], [-1.83, -4.86, 7.09], [-1.83, -0.65, 7.48], [-3.67, -2.41, 9.56], [-1.83, -0.86, 9.98], [-3.67, -3.55, 10.02], [-7.33, -4.68, 10.49], [-1.83, -1.18, 12.44], [-3.67, -5.0, 12.93], [-1.83, -2.31, 12.93], [-1.83, -3.44, 13.41], [-3.67, -5.31, 15.36], [-1.83, -3.75, 15.85], [-3.67, -1.06, 15.85], [-7.33, -2.19, 16.33], [-1.83, -4.06, 18.28], [-3.67, -2.5, 18.77], [-1.83, -5.19, 18.77], [-1.83, -0.94, 19.25], [-3.63, -2.79, 21.19], [-1.83, -1.19, 21.68], [-3.64, -3.92, 21.64], [-7.36, -5.08, 22.13], [-1.86, -1.46, 24.17], [-3.65, -5.18, 24.52], [-1.81, -2.59, 24.65], [-1.77, -3.69, 25.19], [-5.5, -9.08, 6.72], [-7.33, -7.61, 7.16], [-5.5, -10.24, 7.09], [-5.5, -6.03, 7.48], [-7.33, -7.79, 9.56], [-5.5, -6.23, 9.98], [-7.33, -8.93, 10.02], [-3.67, -10.06, 10.49], [-5.5, -6.56, 12.44], [-7.33, -10.38, 12.93], [-5.5, -7.69, 12.93], [-5.5, -8.82, 13.41], [-7.33, -10.69, 15.36], [-5.5, -9.13, 15.85], [-7.33, -6.44, 15.85], [-3.67, -7.57, 16.33], [-5.5, -9.44, 18.28], [-7.33, -7.88, 18.77], [-5.5, -10.57, 18.77], [-5.5, -6.32, 19.25], [-7.32, -8.17, 21.21], [-5.5, -6.63, 21.71], [-7.36, -9.31, 21.66], [-3.61, -10.46, 22.12], [-5.47, -6.72, 24.32], [-7.33, -10.63, 24.57], [-5.47, -7.96, 24.31], [-5.48, -9.17, 24.26], [-9.17, -9.08, 6.72], [-3.66, -7.61, 7.16], [-9.16, -10.24, 7.09], [-9.16, -6.03, 7.48], [-3.67, -7.79, 9.56], [-9.17, -6.23, 9.98], [-3.67, -8.93, 10.02], [-7.33, -10.06, 10.49], [-9.17, -6.56, 12.44], [-3.67, -10.38, 12.93], [-9.17, -7.69, 12.93], [-9.17, -8.82, 13.41], [-3.67, -10.69, 15.36], [-9.17, -9.13, 15.85], [-3.67, -6.44, 15.85], [-7.33, -7.57, 16.33], [-9.17, -9.44, 18.28], [-3.67, -7.88, 18.77], [-9.17, -10.57, 18.77], [-9.17, -6.32, 19.25], [-3.68, -8.19, 21.21], [-9.18, -6.64, 21.65], [-3.64, -9.33, 21.67], [-7.39, -10.45, 22.12], [-9.21, -6.91, 24.08], [-3.68, -10.71, 24.6], [-9.23, -8.0, 24.63], [-9.25, -9.11, 25.18], [-5.25, -0.04, 49.2], [-9.37, -8.16, 49.2], [-9.14, -5.9, 48.24], [-9.14, -9.48, 48.23], [-3.36, -9.75, 47.34], [-7.58, -9.21, 47.35], [-9.41, -7.35, 46.48], [-5.2, -8.03, 46.48], [-3.63, -7.69, 45.69], [-7.3, -7.69, 45.52], [-3.93, -6.42, 44.63], [-3.34, -8.96, 44.63], [-8.57, -7.39, 43.29], [-6.03, -0.81, 43.29], [-3.64, -7.69, 42.4], [-7.3, -7.69, 42.23], [-7.61, -9.2, 41.36], [-3.33, -9.76, 41.36], [-5.16, -7.97, 40.59], [-9.45, -7.41, 40.58], [-9.14, -5.9, 39.72], [-9.14, -9.48, 39.55], [-4.2, -9.78, 38.66], [-3.07, -5.6, 38.66], [-5.19, -0.01, 37.32], [-9.41, -8.2, 37.33], [-9.14, -5.9, 36.44], [-9.14, -9.48, 36.26], [-3.33, -9.78, 35.42], [-7.61, -9.18, 35.43], [-9.44, -7.38, 34.6], [-5.16, -7.99, 34.6], [-3.63, -7.69, 33.77], [-7.3, -7.7, 33.58], [-3.91, -6.41, 32.7], [-3.36, -8.98, 32.7], [-8.56, -7.41, 31.34], [-6.04, -0.8, 31.44], [-3.73, -7.74, 30.48], [-7.28, -7.69, 30.3], [-7.64, -9.21, 29.49], [-3.37, -9.75, 29.56], [-5.23, -8.0, 28.61], [-9.47, -7.43, 28.57], [-9.19, -5.92, 27.7], [-9.22, -9.48, 27.65], [-4.27, -9.87, 26.82], [-3.24, -5.7, 26.76], [-1.58, -3.63, 49.2], [-2.03, -0.99, 49.2], [-5.47, -9.48, 48.24], [-1.8, -2.31, 48.23], [-3.36, -2.58, 47.34], [-7.58, -2.04, 47.35], [-2.07, -0.18, 46.48], [-5.2, -0.86, 46.48], [-3.63, -0.52, 45.69], [-7.3, -0.52, 45.52], [-7.59, -10.01, 44.63], [-3.34, -1.79, 44.63], [-1.24, -0.22, 43.29], [-2.36, -4.4, 43.29], [-3.64, -0.52, 42.4], [-7.3, -0.52, 42.23], [-7.61, -2.03, 41.36], [-3.33, -2.59, 41.36], [-5.16, -0.8, 40.59], [-2.11, -0.24, 40.58], [-5.47, -9.48, 39.72], [-1.81, -2.31, 39.55], [-4.2, -2.61, 38.66], [-6.74, -9.19, 38.66], [-1.53, -3.6, 37.32], [-2.08, -1.03, 37.33], [-5.47, -9.48, 36.44], [-1.8, -2.31, 36.26], [-3.33, -2.61, 35.42], [-7.61, -2.01, 35.43], [-2.11, -0.21, 34.6], [-5.16, -0.82, 34.6], [-3.63, -0.52, 33.77], [-7.3, -0.52, 33.58], [-7.58, -9.99, 32.7], [-3.36, -1.81, 32.7], [-1.26, -0.26, 31.43], [-2.32, -4.41, 31.32], [-3.69, -0.54, 30.48], [-7.32, -0.54, 30.37], [-7.72, -2.09, 29.56], [-3.29, -2.63, 29.42], [-5.27, -0.85, 28.88], [-2.13, -0.28, 28.74], [-5.58, -9.55, 27.8], [-1.83, -2.34, 27.67], [-3.96, -1.99, 26.81], [-6.94, -9.5, 26.81], [-5.25, -7.22, 49.2], [-5.7, -4.57, 49.2], [-5.47, -2.31, 48.24], [-5.47, -5.9, 48.23], [-7.03, -6.16, 47.34], [-3.91, -5.62, 47.35], [-5.74, -3.76, 46.48], [-1.53, -4.44, 46.48], [-7.3, -4.11, 45.69], [-3.64, -4.11, 45.52], [-7.59, -2.84, 44.63], [-7.01, -5.37, 44.63], [-4.9, -3.81, 43.29], [-6.03, -7.99, 43.29], [-7.3, -4.1, 42.4], [-3.63, -4.11, 42.23], [-3.94, -5.62, 41.36], [-7.0, -6.18, 41.36], [-1.49, -4.38, 40.59], [-5.78, -3.83, 40.58], [-5.47, -2.31, 39.72], [-5.47, -5.9, 39.55], [-7.86, -6.19, 38.66], [-6.74, -2.01, 38.66], [-5.19, -7.18, 37.32], [-5.74, -4.61, 37.33], [-5.47, -2.31, 36.44], [-5.47, -5.9, 36.26], [-7.0, -6.2, 35.42], [-3.94, -5.59, 35.43], [-5.78, -3.8, 34.6], [-1.5, -4.41, 34.6], [-7.3, -4.11, 33.77], [-3.63, -4.11, 33.58], [-7.58, -2.82, 32.7], [-7.02, -5.39, 32.7], [-4.92, -3.8, 31.3], [-5.97, -7.96, 31.34], [-7.36, -4.09, 30.49], [-3.63, -4.12, 30.28], [-4.07, -5.62, 29.44], [-6.97, -6.16, 29.43], [-1.57, -4.44, 28.63], [-5.83, -3.73, 28.38], [-5.42, -2.14, 27.67], [-5.52, -5.85, 27.7], [-7.85, -6.13, 26.72], [-6.69, -1.55, 26.77]], "largest_force_eV_per_A": 0.052}, "notes_on_the_results": {"known_limit": "Our DFT code often warns that a k-mesh, which is shifted off Γ, lacks the crystal's symmetry. For 107 bulk crystals with that warning, the HSE06 gaps were within 0.1 eV of VASP's. Its effect on the slabs is untested. Pbcn BiVO₄'s gap here, which adds spin–orbit shifts from r²SCAN in VASP to HSE06's edges at a set of k-points, is probably wider than HSE06's own. "}, "run_times": ["structure search with the learned potential PET-MAD and D3 (256 atoms): 553 s on 16 vCPUs (AMD EPYC).", "r²SCAN+rVV10 potentials and edges of a bulk crystal in our DFT code, 2 runs (4 to 24 atoms): 5 to 9 s each on 16 vCPUs (AMD EPYC).", "HSE06 band edges of a bulk crystal in our DFT code (4 atoms): 8 s on 16 vCPUs (Intel Xeon).", "HSE06 band edges of a bulk crystal in our DFT code (24 atoms): 12 s on 60 vCPUs (AMD EPYC).", "r²SCAN+rVV10 relaxation of a slab in our DFT code, 3 runs (112 to 256 atoms): 77 to 1,377 s each on 16 vCPUs (AMD EPYC, Intel Xeon).", "r²SCAN+rVV10 single point of a slab in our DFT code, 3 runs (112 to 256 atoms): 60 to 329 s each on 16 vCPUs (AMD EPYC)."]}